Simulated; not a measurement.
{"formula": "Ca8PdAu2", "space_group": "C2/m", "property": "Bader charges", "method": {"name": "r²SCAN, with Bader's analysis of the density", "program": "our DFT code", "known_error": "In our tests on over 100 crystals, our DFT code's and VASP's mean charges of an element differed by 0.01 e in the median, and by about 0.3 e at most, in perchlorates, where our DFT code's match a calculation with all the electrons."}, "notes": ["Sites are numbered by element in the order of the structure's list, and are given only where an element's atoms differ by 0.05 e or more.", "A Bader charge is not an oxidation state: in a salt it's usually smaller, and in an alloy it also counts how the atoms share the space.", "Our own script averages the atoms' charges, and gives any maximum of the density on a bond between two like atoms of a non-metal or metalloid to those atoms.", "Electrons between the atoms, as in an electride, count as an atom's unless the density has a maximum there.", "The values leave out spin–orbit coupling."], "values": {"mean_charges_e": {"Ca": 1.15, "Pd": -3.14, "Au": -3.02}, "charges_of_unlike_sites_e": {"Ca1": 1.03, "Ca2": 1.17, "Ca3": 1.19}, "mean_basin_volumes_Å3": {"Ca": 22.1, "Pd": 66.9, "Au": 67.3}}, "structure": {"cell": {"a": 12.718, "b": 9.083, "c": 6.877, "beta": 107.69}, "sites": [["Ca", "4i", 0.1328, 0, 0.741], ["Ca", "4i", 0.4229, 0, 0.2229], ["Ca", "8j", 0.1492, 0.2045, 0.2495], ["Pd", "2a", 0, 0, 0], ["Au", "4i", 0.3192, 0, 0.5607]], "relaxed_in": "r²SCAN", "starting_structure": "a guess, made by putting other elements into a known structure and scaling its cell"}, "ground_state": {"method": "r²SCAN", "program": "our DFT code", "energy_above_hull_meV_per_atom": 53, "magnetic_order": "none"}, "run_times": {"this_property": ["Our DFT code, r²SCAN single point with Bader charges (11 atoms, 252 k-points): 17 s on 16 vCPUs (AMD EPYC)."]}}